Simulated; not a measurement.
{"property": "local vibrational modes of a defect", "host": "monoclinic HfO₂", "formula": "HfO2", "defect": "a vacancy of O paired with an interstitial H", "symbol": "v_O–H_i", "charge": "+1", "space_group_of_the_host": "P2_1/c", "series": ["Local modes of an interstitial H paired with another defect, in monoclinic HfO₂", "Local modes of v_O–H_i in monoclinic HfO₂, by charge", "Local modes of v_O–H_i(+1) across hosts"], "method": "Every value is calculated by DFT, and not measured, in the plane-wave PAW program VASP 6.6.1, and is in the meta-GGA r²SCAN unless it's under another method's name. The cell has 96 sites, on the lattice of r²SCAN in our DFT code, with one mean-value k-point, a cutoff of 500 eV and the PAW files H_GW, Hf_sv_GW and O_GW_new. Its charge has a uniform background, and its forces no correction for that. Each run began with a rough one in PBEsol, from neutral atoms, whose mismatch in charge can set off a BRMIX warning there. The form and spin that it starts from were the lowest at this charge in HSE06, in a search of many sites, shapes and spins in our DFT code, on an earlier build, in which this charge is stable for some Fermi levels. That leaves out states whose carrier spreads into the host's bands. Such a search misses a lower form in about 4% of cases. r²SCAN relaxed that start, and moved the light atom (H#1) by ±0.02 Å along three axes. The other force constants began as the perfect supercell's in r²SCAN, with guessed springs for new bonds. Those that a local mode needs were then calculated, by further moves along it, until at least 95% of it lay along calculated moves. That analysis is by our own code. To compare methods, the screened hybrid HSE06 and the GGAs PBEsol and RPBE were each set to relax the defect in that cell, and to move it there along the highest of those modes, up to three (only the highest of a degenerate set), allowing for a small change in their shape. All keep that one lattice. Each method's own would change its values. There is no dispersion term, spin–orbit coupling, temperature or zero-point expansion of the lattice.", "lab_check": "For modes of H, r²SCAN passed a check against 43 measured lines, mostly stretches, in Si, Ge, III–V and II–VI compounds and oxides. Taking the anharmonic fundamental where one is given, it was 3.3% off on average and 12% at worst, and its changes between defects in one host were 15% off, with the right sign in all 61 that were over 3%. Ten of those stretches have only a harmonic value, which was 5% too high on average. With the same anharmonic shifts, HSE06 was about 4% off (mostly too high), PBEsol 6% (mostly too low) and RPBE 3%. Over both H and heavier atoms, 45 isotope shifts were 4.6% off. Most of the measured lines were read in abstracts, reviews and tables, and no mode in a gap of the host's bands was among them.", "known_error": "In 95 defects in oxides, nitrides and other crystals with wide gaps, a cell of about twice this size changed local modes by 0.5% on average and 2.6% at most, but for one that relaxed otherwise. A 2×2×2 k-mesh changed those of about 120 defects by 0.2% on average and 3% at most. Harder PAW files at 950 eV changed 115 defects' modes by 0.5% on average and 7% at most. Moving every atom changed three defects' by at most 0.2%. A mode near a band's edge can count as local in one cell and not in another, and one can be missed if it's weakly localised, above all in a gap, or if it lies mostly on a displaced neighbour. Under 1,000 cm⁻¹ HSE06's values, which come from its forces, are now and then rough. ", "definitions": "A local mode here lies outside the perfect crystal's phonon bands (over 1% above their top, or in a gap and 2.5% clear of them), and has at least 30% of its kinetic energy on the light atoms and their neighbours. The defect's other atoms may have modes of their own, which are given apart, and only where they were calculated and lie over 2% above the bands. The point group is that of the atoms within about 3 Å of the defect, to 0.05 Å. Modes that it makes degenerate are given as one, at their mean, since the cell's shape and its k-points can split them, and can lower the point group too. Wavenumbers are harmonic unless they're called anharmonic, and are for each element's commonest isotope. Whether a mode shows in infrared absorption or Raman scattering isn't calculated. A light atom's force constants and own wavenumbers are with every other atom held, along its three principal axes, and aren't lines of a spectrum. Its quartiles are those of the wavenumbers among which its kinetic energy along that axis is shared once all atoms move. Inside the host's bands these are rough, since they rest mostly on the perfect crystal's force constants, and are no sharp lines. A small v is a vacancy.", "notes": ["In the search the H simply filled the vacancy's site, so this is substitutional H."], "structure_in_r²SCAN": {"shape": "One H lies on a 3-fold site of O, with 3 Hf at 2.10 to 2.19 Å and 2 O at 2.44 to 2.47 Å.", "point_group": "C1", "atoms_Å": {"H#1": "0.000 0.000 0.000", "Hf#2": "1.753 -1.117 0.313", "Hf#3": "-1.279 1.573 0.772", "Hf#4": "-0.812 -0.684 -1.917", "O#5": "-2.239 0.476 -0.850", "O#6": "0.915 -1.705 -1.541"}, "largest_force_left_eV/Å": 0.01}, "electrons_in_r²SCAN": {"net_spin_μB": 0, "least_gap_within_one_spin_at_the_k_point_eV": 4.78, "energies_of_other_net_spins_above_it_unrelaxed_eV": {"2 μB": 4.81}}, "top_of_the_host's_phonon_bands_in_r²SCAN": "820 cm⁻¹, from the force constants of a perfect cell of 144 sites. Those lack the long-range field of the longest longitudinal optical waves, which may lie higher, or in a gap. Without that field a gap among the optical bands can also close, and a mode in it then isn't listed.", "local_modes": [{"r²SCAN_wavenumber_cm⁻¹": 1348, "degeneracy": 1, "lies": "64% above the host's phonon bands", "shares_of_its_kinetic_energy": {"H#1": 0.98}, "moves_for_a_longest_of_1": {"H#1": "-0.79 0.62 0.04"}, "changes_of_bonds_with_those_moves": {"H#1–Hf#2": 0.98, "H#1–Hf#3": -0.92, "H#1–O#5": -0.85, "H#1–O#6": 0.75}, "isotopes_in_r²SCAN": [{"change": "D in place of H at H#1", "wavenumber_cm⁻¹": 967, "shift_cm⁻¹": -381.0, "ratio_of_H's_to_D's": 1.394}], "by_method_cm⁻¹": {"r²SCAN": 1348, "HSE06": 1348, "PBEsol": 1320, "RPBE": 1371}, "methods'_range_as_%_of_their_mean": 3.8}, {"r²SCAN_wavenumber_cm⁻¹": 1112, "degeneracy": 1, "lies": "36% above the host's phonon bands", "shares_of_its_kinetic_energy": {"H#1": 0.96}, "moves_for_a_longest_of_1": {"H#1": "0.31 0.34 0.89"}, "changes_of_bonds_with_those_moves": {"H#1–Hf#2": -0.21, "H#1–Hf#3": -0.38, "H#1–Hf#4": 1.0, "H#1–O#5": 0.54, "H#1–O#6": 0.7}, "isotopes_in_r²SCAN": [{"change": "D in place of H at H#1", "no_value": "It then mixes with other modes, or no longer counts as local."}], "by_method_cm⁻¹": {"r²SCAN": 1112, "HSE06": 1113, "PBEsol": 1072, "RPBE": 1106}, "methods'_range_as_%_of_their_mean": 3.8}], "light_atoms_in_r²SCAN": [{"atom": "H#1", "neighbours_Å": {"Hf#2": 2.102, "Hf#3": 2.169, "Hf#4": 2.191, "O#5": 2.441, "O#6": 2.474}, "principal_axes": [{"axis": "-0.79 0.62 0.03", "force_constant_eV/Å²": 6.61, "own_wavenumber_cm⁻¹": 1336, "quartiles_cm⁻¹": [1350, 1350, 1350]}, {"axis": "0.30 0.34 0.89", "force_constant_eV/Å²": 4.44, "own_wavenumber_cm⁻¹": 1095, "quartiles_cm⁻¹": [1110, 1110, 1110]}, {"axis": "0.54 0.71 -0.45", "force_constant_eV/Å²": 2.1, "own_wavenumber_cm⁻¹": 753, "quartiles_cm⁻¹": [760, 770, 780]}], "harmonic_zero_point_energy_saved_by_D_meV": 57}], "bonds_by_method_Å": {"mean from H#1 to Hf#2 and Hf#3": {"r²SCAN": 2.136, "HSE06": 2.141, "PBEsol": 2.141, "RPBE": 2.124}}, "host_crystal": {"primitive_cell_Å": ["5.1136 0.0000 -0.0068", "0.0000 5.1816 0.0000", "-0.8647 0.0000 5.2237"], "supercell_matrices": {"96 sites": [[0, 0, -2], [2, 0, 1], [-1, -2, 0]]}}, "run_times": ["r²SCAN relaxation, force constants and local modes, in VASP, in the small cell (96 atoms): 2,253 s on 16 vCPUs (AMD EPYC).", "HSE06 relaxation and displacements, in VASP, in the small cell (96 atoms): 2,507 s on 32 vCPUs (Intel Xeon).", "PBEsol relaxation and displacements, in VASP, in the small cell (96 atoms): 839 s on 16 vCPUs (AMD EPYC).", "RPBE relaxation and displacements, in VASP, in the small cell (96 atoms): 729 s on 16 vCPUs (AMD EPYC).", "r²SCAN single point at another spin, in VASP, in the small cell (96 atoms): 326 s on 32 vCPUs (AMD EPYC)."]}